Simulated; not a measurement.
{"formula": "Y3NiGa2Al3", "space_group": "P-62m", "property": "Bader charges", "method": {"name": "r²SCAN, with Bader's analysis of the density", "program": "our DFT code", "known_error": "In our tests on over 100 crystals, our DFT code's and VASP's mean charges of an element differed by 0.01 e in the median, and by about 0.3 e at most, in perchlorates, where our DFT code's match a calculation with all the electrons."}, "notes": ["A Bader charge is not an oxidation state: in a salt it's usually smaller, and in an alloy it also counts how the atoms share the space.", "Our own script averages the atoms' charges, and gives any maximum of the density on a bond between two like atoms of a non-metal or metalloid to those atoms.", "Electrons between the atoms, as in an electride, count as an atom's unless the density has a maximum there."], "values": {"mean_charges_e": {"Y": 1.56, "Ni": -2.14, "Ga": -1.99, "Al": 0.48}, "mean_basin_volumes_Å3": {"Y": 15.9, "Ni": 23.9, "Ga": 28.1, "Al": 15.7}}, "structure": {"cell": {"a": 6.908, "c": 4.235}, "sites": [["Y", "3f", 0.4076, 0, 0], ["Ni", "1a", 0, 0, 0], ["Ga", "2d", "1/3", "2/3", 0.5], ["Al", "3g", 0.7697, 0, 0.5]], "relaxed_in": "r²SCAN", "starting_structure": "a guess, made by putting other elements into another crystal's structure, and relaxing or resizing it with learned potentials"}, "ground_state": {"method": "r²SCAN", "program": "our DFT code", "energy_above_hull_meV_per_atom": 0, "magnetic_order": "none"}, "run_times": {"this_property": ["Our DFT code, r²SCAN single point with Bader charges (9 atoms, 588 k-points): 22 s on 4 vCPUs (AMD EPYC)."]}}